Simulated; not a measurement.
{"formula": "CaIr2GaAs", "space_group": "P4/nmm", "property": "plasma frequency and Fermi velocity", "method": {"name": "r²SCAN", "program": "The DFT code and BoltzTraP2 26.3.1", "known_error": "In our tests on 28 metals, its plasma frequencies missed the measured ones by 13% in the median and were mostly too high, most of all in the magnets Fe and FeSn, at 1.7 and 2.6 times the measured."}, "notes": ["BoltzTraP2 interpolated the bands from 288 irreducible k-points. The sums over the Fermi surface are at 300 K, without spin–orbit coupling. The plasma frequency is Drude's, unscreened. All electrons are taken to have one mean free path λ, which isn't calculated. Correlations that make electrons heavier are left out."], "structure": {"origin_choice": 2, "cell": {"a": 4.084, "c": 10.655}, "sites": [["Ca", "2c", 0.25, 0.25, 0.2518], ["Ir", "2a", 0.75, 0.25, 0], ["Ir", "2c", 0.25, 0.25, 0.6401], ["Ga", "2b", 0.75, 0.25, 0.5], ["As", "2c", 0.25, 0.25, 0.8671]], "relaxed_in": "r²SCAN", "starting_structure": "a guess, made by putting other elements into another crystal's structure, and relaxing or resizing it with learned potentials"}, "values": {"plasma_frequency_eV": 4.38, "rms_fermi_velocity_1e5_m_per_s": 6.08, "resistivity_times_mean_free_path_1e-16_ohm_m2": 16.2, "lowest_plasma_frequency_eV": 4.09, "highest_plasma_frequency_eV": 4.51, "resistivity_times_mean_free_path_along_best_axis_1e-16_ohm_m2": 14.6, "resistivity_times_mean_free_path_along_worst_axis_1e-16_ohm_m2": 20.9}, "ground_state": {"method": "r²SCAN", "program": "dft", "energy_above_hull_meV_per_atom": 10, "magnetic_order": "none"}, "notes_on_the_results": {"notes": ["The plasma frequency is 4.51 eV in the ab plane and 4.09 along c, with a root mean square of 4.38. On their own k-mesh, these sums have 0.35 states per eV and atom at the Fermi level.", "The resistivity times λ is 14.6 × 10⁻¹⁶ Ω m² in the ab plane and 20.9 along c, with a harmonic mean of 16.2."]}, "run_times": {"this_property": ["r²SCAN single point with band energies (10 atoms, 256 k-points, bands at 50 k-points): 19 s on 4 vCPUs (AMD EPYC).", "r²SCAN single point with band energies, 4 runs (10 atoms, 256 k-points): from 11 s (bands at 126 k-points) to 17 s (bands at 320 k-points) on 16 vCPUs (AMD EPYC), summing to 53 s.", "BoltzTraP2, band interpolation and Boltzmann transport, 3 runs (10 atoms): from 4 s (6 bands, 50 irreducible k-points) to 4 s (7 bands, 288 irreducible k-points) on 4 vCPUs (AMD EPYC), summing to 12 s.", "Together these used 16 vCPU-minutes."]}}